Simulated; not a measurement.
{"property": "how strain changes a point defect's energies", "host": "germanium", "formula": "Ge", "defect": "P on a site of Ge paired with S on a site of Ge", "symbol": "P_Ge–S_Ge", "method": "Plane-wave PAW DFT, in a supercell of 256 sites with one k-point away from Γ, Gaussian smearing of 0.01 eV and no symmetry, at 0 K and without vibrations, dispersion or spin–orbit coupling. Each charge starts from its own lowest site, structure and spin, which a search of many sites, rebonded shapes and random moves had found in r²SCAN and HSE06, without strain and with an older build. HSE06 relaxed the atoms to 0.005 eV/Å without strain, and to 0.01 at each strain of the series. DD-r²SCAN and r²SCAN each moved the atoms again, without strain. Each method has its own lattice and elastic constants, and its cutoff's middle is 390 eV in HSE06, 450 eV in DD-r²SCAN and 450 eV in r²SCAN. DD-r²SCAN is a dielectric-dependent global hybrid on r²SCAN, whose 5.8% of exact exchange is the inverse of r²SCAN's optical permittivity. Each relaxed cell was searched for lower electronic states. A strained one starts from the unstrained structure and magnetic order, so another form may come lower under strain. Dipoles come from the stress less the perfect supercell's, averaged over the defect's own symmetry. Charged formation energies have Kumagai and Oba's correction, with r²SCAN's static permittivity and its slope in the strain. Their dipoles take the band edge's own slope, in place of the program's estimated offset.", "known_error": "Against measurements, and as a share of their mean size, HSE06 missed the volumes of 12 dopants in Si, Ge, GaAs and diamond by 20% on average, the pressure shifts of 16 levels in Si, Ge, GaAs and InP by 19%, and the traceless dipoles of 6 defects in Si and diamond by 26%, with every clear sign right. Most of those levels' shifts are largely the band's own. No other host was checked, and so no oxide or nitride.", "definitions": "Strain and stress are positive in tension. The conventional cell's a lies along x and its b in the plane of x and y, and tensors are listed as xx, yy, zz, yz, xz and xy. The elastic dipole is minus the formation energy's slope in the strain, with the atoms' chemical potentials fixed. The relaxation volume is that energy's slope in the pressure, where 1 Å³ is 6.24 meV/GPa. It's the crystal's change of volume at a fixed number of sites. An atom's listed neighbours are only its nearest, and may leave out bonds that are over about a tenth longer. A charged defect's values depend on where its electrons go, and have the Fermi level tied to the valence band's top unless they name the conduction band. Where a strain splits either edge, dipoles and slopes take its mean, while the series takes the highest valence state and the lowest conduction one. Germanium's gap and conduction edge are taken at L, as in the real crystal, though a method can put Γ lower. Under biaxial strain the crystal is a film on the named plane with a free face, and under uniaxial stress a bar along the named direction with free sides, both by linear elasticity. Slopes are for the printed orientation under each equivalent plane or direction. The series takes at each sign the one that lowers the energy most, as if the defect could turn.", "notes": ["In this host relaxation volumes, and the slopes that follow from them, depend on the supercell's size. In r²SCAN a larger supercell changed 9 of 13 tested states' relaxation volumes in this host by 12 to 36%."], "host_crystal": {"space_group": "Fd-3m", "a_b_c_Å": {"HSE06": [5.686, 5.686, 5.686], "DD-r²SCAN": [5.667, 5.667, 5.667], "r²SCAN": [5.676, 5.676, 5.676]}, "volume_per_atom_Å3": {"HSE06": 22.98, "DD-r²SCAN": 22.75, "r²SCAN": 22.86}, "bulk_modulus_GPa": {"HSE06": 72, "DD-r²SCAN": 74, "r²SCAN": 72}, "elastic_constants_in_HSE06_GPa": {"C11": 128, "C12": 44, "C44": 68}, "band_gap_eV": {"HSE06": 0.74, "DD-r²SCAN": 0.67, "r²SCAN": 0.43}, "gap_under_pressure_meV_per_GPa": {"HSE06": 50.6, "DD-r²SCAN": 48.3, "r²SCAN": 46.5}, "dipole_to_add_per_unit_charge_for_the_conduction_band_in_HSE06_eV": [3.7, 3.7, 3.7, 0.0, 0.0, 0.0]}, "states": [{"charge": 1, "net_spin_μB": 0, "structure_in_HSE06": {"point_group_within_0.04_Å": "3m", "in_words": "One P has 3 Ge at 2.35 Å, and lies on a site of Ge, which in the perfect crystal has 4 neighbours at a mean 2.46 Å. One S has 3 Ge at 2.38 Å, and lies 0.59 Å from a site of Ge, which in the perfect crystal has 4 neighbours at a mean 2.46 Å.", "nearest_atoms_Å": ["P 0.92 0.92 0.92", "S -0.92 -0.92 -0.92", "Ge 2.28 2.28 -0.43", "Ge 2.28 -0.43 2.28", "Ge -0.43 2.28 2.28", "Ge -2.09 -2.09 0.79", "Ge 0.79 -2.09 -2.09", "Ge -2.09 0.79 -2.09"]}, "Bader_charges_and_volumes_in_HSE06": "P -0.63 e and 27.2 Å³; S -0.87 e and 26.4 Å³", "elastic_dipole_eV": {"HSE06": [0.2, 0.2, 0.2, 6.0, 6.0, 6.0], "DD-r²SCAN": [0.6, 0.6, 0.6, 6.0, 6.0, 6.0], "r²SCAN": [0.7, 0.7, 0.7, 5.9, 5.9, 5.9]}, "relaxation_volume_Å3": {"HSE06": 0.4, "DD-r²SCAN": 1.2, "r²SCAN": 1.5}, "relaxation_volume_with_the_Fermi_level_at_the_conduction_band_Å3": {"HSE06": 8.5, "DD-r²SCAN": 9.0, "r²SCAN": 9.0}, "slopes_of_the_formation_energy": {"meV_per_%_of_biaxial_strain": {"(0 0 1), (0 1 0), (1 0 0)": {"HSE06": -2, "DD-r²SCAN": -7, "r²SCAN": -9}}, "meV_per_%_of_strain_under_uniaxial_stress": {"[1 1 0], [0 1 1], [1 0 1]": {"HSE06": -63, "DD-r²SCAN": -65, "r²SCAN": -65}, "[1 -1 0], [1 0 -1], [0 1 -1]": {"HSE06": 60, "DD-r²SCAN": 58, "r²SCAN": 56}}}}], "agreement_of_the_methods": "Each of the defect's volumes and slopes has 3 methods. Of the 5 that aren't close to zero, they agree on every sign, and their range is a median 8% of the largest size.", "series_in_HSE06": {"hydrostatic_pressure": {"volume_change_%": [-1.5, 0.0, 1.5], "pressure_GPa": [1.13, 0.0, -1.04], "band_gap_eV": [0.796, 0.74, 0.686], "charge_+1": {"change_in_formation_energy_meV": [1, 0, -3], "the_same_at_the_conduction_band_meV": [56, 0, -58], "mean_distance_from_P_to_its_3_nearest_Ge_Å": [2.344, 2.353, 2.362], "mean_distance_from_S_to_its_3_nearest_Ge_Å": [2.367, 2.379, 2.39]}}, "biaxial_strain_on_(0 0 1)_unless_another_is_named": {"strain_%": [-2.0, -1.0, 0.0, 1.0, 2.0], "stress_GPa": [-3.05, -1.47, 0.0, 1.36, 2.62], "volume_change_per_unit_strain": 1.3, "band_gap_eV": [0.715, 0.735, 0.74, 0.598, 0.45], "rise_of_the_valence_top_beyond_its_mean_slope_meV": [101, 48, 0, 91, 179], "what_spin–orbit_coupling_would_add_to_that_rise_meV": [1, 0, 0, -35, -54], "charge_+1": {"change_in_formation_energy_meV": [72, 42, 0, 82, 147], "the_same_at_the_conduction_band_meV": [47, 37, 0, -61, -143], "mean_distance_from_P_to_its_3_nearest_Ge_Å": [2.338, 2.345, 2.353, 2.361, 2.37], "mean_distance_from_S_to_its_3_nearest_Ge_Å": [2.359, 2.369, 2.379, 2.389, 2.399]}}, "uniaxial_stress_along_[1 1 0]_unless_another_is_named": {"strain_%": [-1.0, 0.0, 1.0], "stress_GPa": [-1.42, 0.0, 1.35], "volume_change_per_unit_strain": 0.64, "band_gap_eV": [0.639, 0.74, 0.616], "rise_of_the_valence_top_beyond_its_mean_slope_meV": [68, 0, 44], "what_spin–orbit_coupling_would_add_to_that_rise_meV": [-27, 0, -12], "charge_+1": {"direction": ["[1 -1 0]", null, "[1 1 0]"], "change_in_formation_energy_meV": [5, 0, -24], "the_same_at_the_conduction_band_meV": [-97, 0, -148], "mean_distance_from_P_to_its_3_nearest_Ge_Å": [2.347, 2.353, 2.355], "mean_distance_from_S_to_its_3_nearest_Ge_Å": [2.372, 2.379, 2.381]}}}, "run_times": ["HSE06 relaxation and search for lower states of the perfect supercell, in the DFT code (256 atoms): 84 s on one H200.", "HSE06 relaxation and search for lower states, in the DFT code (256 atoms): 93 s on one H100.", "HSE06 relaxations and searches for lower states under strain of the perfect supercell, in the DFT code, 4 runs (256 atoms): 146 to 266 s each on one H200.", "HSE06 relaxations and searches for lower states under strain, in the DFT code (256 atoms): 688 s on one H100.", "DD-r²SCAN relaxation and search for lower states of the perfect supercell, in the DFT code (256 atoms): 108 s on one H200.", "DD-r²SCAN relaxation and search for lower states, in the DFT code (256 atoms): 108 s on one H100.", "r²SCAN relaxation and search for lower states of the perfect supercell, in the DFT code (256 atoms): 252 s on 32 vCPUs (AMD EPYC).", "r²SCAN relaxation and search for lower states, in the DFT code (256 atoms): 520 s on 32 vCPUs (AMD EPYC 9755)."]}